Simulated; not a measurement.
{"material": "I222 Ag₂BaSnSe₄(001) on I-4 ZnGa₂S₄(100)", "family": "junctions of semiconductors and insulators", "design": {"substrate": "ZnGa2S4", "film": "Ag2BaSnSe4", "fit": 1}, "method": "One abrupt interface between two stoichiometric slabs in vacuum, at 0 K, with the film strained to the substrate. Each crystal was relaxed beforehand in r²SCAN+rVV10 in VASP. The learned potential PET-MAD ranked its faces and endings, and with D3 chose the arrangement, and but for a ferromagnet set the film's thinning and inner displacements and each slab's far face, which DFT holds as they are. r²SCAN+rVV10 in our DFT code (PAW, 480 eV, dipole correction) relaxed up to 6 Å on each side of the interface, and the same atoms of each slab alone, for up to three pairs of endings. The values are those of the pair with the highest work of separation less what its two cuts cost in the potential. Band edges are those of the unstrained bulk crystals in HSE06, plus any spin–orbit shift from r²SCAN in VASP, lined up by the atoms' potentials in each slab's middle, and followed to the interface along any field there.", "check_against_measurements": {"summary": "The valence offsets were compared with published measurements on 103 pairs, whatever face was measured, and the conduction offsets on 40, many of them derived from measured gaps. They were 0.91 and 0.93 eV off (root mean square). Half of the valence offsets were within 0.38 eV, but 19 missed by over 1 eV, and the worst by 3.9 eV. Sorted afterwards, those with a face that is said to be made neutral by a partly filled plane, or with a warning of a field, did no better than predicting no change, and those with a gap of over 6 eV were about 1.2 eV off. The work and the dipole are unchecked. About a fifth of the library was added after this comparison: most of its magnets, ordered alloys and semimetals, every crystal of over 24 atoms, and those with Pr, Nd or a noble gas.", "properties": {"valence offset": {"bar": "missed, with a mean error in a change of 0.92 eV, against a bar of 0.35 and 1.76 for predicting no change", "least_change_taken_as_resolved": "0.95 eV"}, "conduction offset": {"bar": "missed, with a mean error in a change of 0.70 eV, against a bar of 0.35 and 1.42 for predicting no change", "least_change_taken_as_resolved": "0.95 eV"}}}, "known_limit": "An outer plane is only partly filled on ZnGa₂S₄(100) (which keeps S₂ of a plane of S₄). Such a face's bare levels may be far from a real surface's, and so may the line-up where the crystals hardly bond. The comparison with measurements didn't count these among its partly filled polar planes. Our DFT code often warns that a k-mesh, which is shifted off Γ, lacks the crystal's symmetry. For 107 bulk crystals with that warning, the HSE06 gaps were within 0.1 eV of VASP's. Its effect on the slabs is untested.", "warnings": ["Nothing tests whether the two crystals would react, or whether this interface could be grown. Other faces, endings or oxygen contents can give very different values."], "caution": "Some of these results are doubtful; see the notes after them.", "substrate": {"formula": "ZnGa2S4", "space_group": "I-4", "lattice_lengths_A": [5.279, 5.279, 10.337], "face": "(100)", "cells_in_the_ending": 1, "outer_planes_before_relaxing": "S₂, ZnGa₂ at 1.4 Å, S₄ at 2.7 Å", "hse06_gap_eV": 3.57, "spin_orbit_coupling_included": true, "bare_ionisation_energy_eV": 7.73, "bare_electron_affinity_eV": 4.15}, "film": {"formula": "Ag2BaSnSe4", "space_group": "I222", "lattice_lengths_A": [7.139, 7.479, 8.349], "face": "(001)", "cells_in_the_ending": 1, "outer_planes_before_relaxing": "AgSe₂, BaSn at 1.5 Å, AgSe₂ at 3.0 Å", "hse06_gap_eV": 0.87, "spin_orbit_coupling_included": true, "bare_ionisation_energy_eV": 4.85, "bare_electron_affinity_eV": 3.98}, "fit": "2 cells of Ag₂BaSnSe₄(001) on 2 of ZnGa₂S₄(100), with [1-10] along [001], in 109.1 Å² and 194 atoms; the film is strained by +3.7% and −1.5% in the plane and −1.1% along its normal", "values": {"valence_offset_eV": 3.11, "conduction_offset_eV": 0.41, "work_of_separation_J_per_m2": 0.17, "shortest_distance_across_A": 2.85, "interface_dipole_eV": 0.24, "alignment": "staggered (type II), with the lower conduction edge in ZnGa₂S₄ and the higher valence edge in Ag₂BaSnSe₄"}, "standard_errors": {"valence_offset_eV": 0.2, "conduction_offset_eV": 0.2}, "definitions": {"valence_offset_eV": "The film's valence edge less the substrate's.", "conduction_offset_eV": "The film's conduction edge less the substrate's.", "work_of_separation_J_per_m2": "The energy to part the interface into two relaxed slabs, with the film still strained.", "shortest_distance_across_A": "The shortest distance between an atom of the substrate and one of the film.", "interface_dipole_eV": "How far joining raises the film's levels against the substrate's, from where a common vacuum level puts them.", "standard_errors": "Rough allowances for tied endings, a field in a slab or charge in r²SCAN's bands. They aren't statistical, and leave out the method's own error."}, "search": ["the learned potential PET-MAD, with D3's dispersion, relaxed 32 placings, and has a work of separation of 0.20 J/m² for this one", "ZnGa₂S₄ ends, before relaxing and in one cell of its face, in S₂, ZnGa₂ at 1.4 Å, S₄ at 2.7 Å", "Ag₂BaSnSe₄ ends, before relaxing and in one cell of its face, in AgSe₂, BaSn at 1.5 Å, AgSe₂ at 3.0 Å"], "other_endings": [], "bonding": "shortest distance across 2.85 Å (Ag–S, the film's atom first); contacts within 1.17 times their covalent radii and 0.7 Å of both atoms' shortest: Ag–S 0.9 per nm² at 2.85 Å, Ba–S 0.9 per nm² at 3.66 Å", "structure": {"cell_A": [[0.0, 10.337, 0.0], [-10.558, 0.0, 0.0], [0.0, 0.0, 60.48]], "symbols": "S S Zn Ga Ga S S S S Zn Ga Ga S S S S Zn Ga Ga S S S S Zn Ga Ga S S S S Zn Ga Ga S S S S Zn Ga Ga S S S S Zn Ga Ga S S S S Zn Ga Ga S S S S Zn Ga Ga S S S S Zn Ga Ga S S S S Zn Ga Ga S S S S Zn Ga Ga S S S S Zn Ga Ga S S S S Zn Ga Ga S S Ag Se Se Ba Sn Se Se Ag Ag Se Se Ba Sn Se Se Ag Ag Se Se Ba Sn Se Se Ag Ag Se Se Ba Sn Se Se Ag Ag Se Se Ba Sn Se Se Ag Ag Se Se Ba Sn Se Se Ag Ag Se Se Ba Sn Se Se Ag Ag Se Se Ba Sn Se Se Ag Ag Se Se Ba Sn Se Se Ag Ag Se Se Ba Sn Se Se Ag Ag Se Se Ba Sn Se Se Ag Ag Se Se Ba Sn Se Se Ag", "substrate_atoms": 98, "positions_from_the_learned_potential_A": [[-3.91, 1.21, 7.92], [-1.36, 3.96, 8.03], [-10.25, 0.4, 9.64], [-0.33, 4.75, 9.76], [-2.67, 2.52, 9.16], [-1.33, 6.54, 10.67], [-3.9, 8.98, 10.72], [-3.91, 3.78, 10.77], [-1.38, 1.4, 10.78], [-2.66, 5.21, 12.1], [-2.61, 10.33, 12.06], [-10.54, 7.77, 12.07], [-3.97, 1.34, 13.34], [-1.27, 3.83, 13.38], [-1.37, 8.98, 13.41], [-3.95, 6.54, 13.47], [0.0, 0.0, 14.72], [0.0, 5.17, 14.72], [-2.64, 2.58, 14.72], [-1.34, 6.52, 15.98], [-3.9, 8.98, 16.02], [-4.02, 3.81, 16.05], [-1.3, 1.36, 16.1], [-2.64, 5.17, 17.36], [-2.64, 0.0, 17.36], [0.0, 7.75, 17.36], [-3.98, 1.36, 18.61], [-1.26, 3.81, 18.66], [-1.38, 8.98, 18.69], [-3.94, 6.52, 18.73], [0.0, 0.0, 19.99], [0.0, 5.17, 19.99], [-2.64, 2.58, 19.99], [-1.32, 6.57, 21.22], [-3.92, 8.97, 21.29], [-4.02, 3.83, 21.34], [-1.32, 1.33, 21.39], [-2.63, 5.24, 22.57], [-2.68, 10.31, 22.63], [-0.0, 7.76, 22.62], [-3.94, 1.38, 23.92], [-1.34, 3.78, 23.83], [-1.4, 8.95, 23.97], [-3.94, 6.57, 24.03], [-5.57, 0.37, 25.14], [-4.96, 4.78, 24.91], [-2.54, 2.51, 25.41], [-3.78, 4.02, 26.56], [-1.39, 1.17, 26.66], [-9.18, 1.21, 7.92], [-6.63, 3.96, 8.03], [-4.97, 0.4, 9.64], [-5.61, 4.75, 9.76], [-7.95, 2.52, 9.16], [-6.61, 6.54, 10.67], [-9.17, 8.98, 10.72], [-9.19, 3.78, 10.77], [-6.66, 1.4, 10.78], [-7.94, 5.21, 12.1], [-7.89, 10.33, 12.06], [-5.26, 7.77, 12.07], [-9.25, 1.34, 13.34], [-6.55, 3.83, 13.38], [-6.65, 8.98, 13.41], [-9.23, 6.54, 13.47], [-5.28, 0.0, 14.72], [-5.28, 5.17, 14.72], [-7.92, 2.58, 14.72], [-6.62, 6.52, 15.98], [-9.18, 8.98, 16.02], [-9.3, 3.81, 16.05], [-6.58, 1.36, 16.1], [-7.92, 5.17, 17.36], [-7.92, 0.0, 17.36], [-5.28, 7.75, 17.36], [-9.26, 1.36, 18.61], [-6.54, 3.81, 18.66], [-6.66, 8.98, 18.69], [-9.22, 6.52, 18.73], [-5.28, 0.0, 19.99], [-5.28, 5.17, 19.99], [-7.92, 2.58, 19.99], [-6.61, 6.53, 21.27], [-9.17, 9.0, 21.33], [-9.3, 3.82, 21.34], [-6.57, 1.36, 21.38], [-7.92, 5.2, 22.62], [-7.9, 0.01, 22.66], [-5.31, 7.78, 22.65], [-9.11, 1.38, 24.01], [-6.69, 3.78, 24.02], [-6.66, 8.99, 24.04], [-9.23, 6.54, 24.06], [-0.28, 0.33, 24.99], [-10.25, 4.74, 24.93], [-7.9, 2.55, 25.66], [-9.3, 3.97, 26.72], [-6.62, 1.23, 26.9], [-4.07, 8.83, 52.38], [-9.79, 6.11, 52.56], [-8.91, 1.21, 52.56], [-1.44, 1.07, 51.01], [-1.44, 6.24, 51.27], [-6.72, 9.34, 49.73], [-1.42, 8.31, 49.73], [-4.08, 8.83, 49.46], [-9.36, 8.82, 48.61], [-9.87, 1.07, 48.43], [-8.84, 6.24, 48.43], [-1.44, 6.24, 47.02], [-1.44, 1.08, 47.03], [-1.38, 9.33, 45.57], [-6.77, 8.33, 45.57], [-9.35, 8.83, 45.53], [-4.08, 8.83, 44.38], [-9.88, 6.2, 44.32], [-8.83, 1.11, 44.32], [-1.44, 1.08, 42.89], [-1.44, 6.25, 42.9], [-6.66, 9.33, 41.44], [-1.49, 8.33, 41.44], [-4.08, 8.83, 41.4], [-9.36, 8.83, 40.25], [-9.88, 1.04, 40.19], [-8.83, 6.28, 40.19], [-1.44, 6.24, 38.76], [-1.44, 1.08, 38.77], [-1.38, 9.33, 37.31], [-6.77, 8.33, 37.31], [-9.35, 8.83, 37.27], [-4.08, 8.83, 36.12], [-9.88, 6.2, 36.06], [-8.83, 1.11, 36.06], [-1.44, 1.08, 34.63], [-1.44, 6.25, 34.64], [-6.7, 9.33, 33.19], [-1.45, 8.35, 33.23], [-9.35, 3.67, 33.02], [-9.35, 8.84, 32.24], [-9.86, 1.09, 31.94], [-8.82, 6.25, 31.95], [-1.43, 6.25, 30.68], [-1.43, 1.04, 30.49], [-1.23, 9.19, 29.19], [-6.89, 8.37, 28.99], [-9.33, 8.79, 29.26], [-9.35, 3.66, 52.38], [-4.51, 0.94, 52.56], [-3.63, 6.37, 52.56], [-6.72, 6.24, 51.01], [-6.71, 1.08, 51.27], [-1.44, 4.18, 49.73], [-6.7, 3.14, 49.73], [-9.35, 3.66, 49.46], [-4.08, 3.66, 48.61], [-4.59, 6.24, 48.43], [-3.56, 1.08, 48.43], [-6.72, 1.08, 47.02], [-6.72, 6.25, 47.03], [-6.66, 4.16, 45.57], [-1.49, 3.16, 45.57], [-4.08, 3.66, 45.53], [-9.36, 3.66, 44.38], [-4.6, 1.04, 44.32], [-3.55, 6.28, 44.32], [-6.72, 6.24, 42.89], [-6.72, 1.08, 42.9], [-1.38, 4.16, 41.44], [-6.77, 3.16, 41.44], [-9.35, 3.66, 41.4], [-4.08, 3.66, 40.25], [-4.6, 6.2, 40.19], [-3.55, 1.11, 40.19], [-6.72, 1.08, 38.76], [-6.72, 6.25, 38.77], [-6.66, 4.16, 37.31], [-1.49, 3.16, 37.31], [-4.08, 3.66, 37.27], [-9.36, 3.66, 36.12], [-4.6, 1.04, 36.06], [-3.55, 6.28, 36.06], [-6.72, 6.24, 34.63], [-6.72, 1.08, 34.64], [-1.42, 4.14, 33.23], [-6.73, 3.15, 33.17], [-4.09, 8.81, 33.0], [-4.07, 3.64, 32.15], [-4.63, 6.28, 31.93], [-3.56, 1.0, 31.94], [-6.72, 1.07, 30.43], [-6.74, 6.27, 30.42], [-6.6, 4.11, 29.13], [-1.63, 3.3, 29.36], [-4.12, 3.67, 29.26]], "relaxed_positions_A": [[-3.91, 1.21, 7.92], [-1.36, 3.96, 8.03], [-10.25, 0.4, 9.64], [-0.33, 4.75, 9.76], [-2.67, 2.52, 9.16], [-1.33, 6.54, 10.67], [-3.9, 8.98, 10.72], [-3.91, 3.78, 10.77], [-1.38, 1.4, 10.78], [-2.66, 5.21, 12.1], [-2.61, 10.33, 12.06], [-10.54, 7.77, 12.07], [-3.97, 1.34, 13.34], [-1.27, 3.83, 13.38], [-1.37, 8.98, 13.41], [-3.95, 6.54, 13.47], [0.0, 0.0, 14.72], [0.0, 5.17, 14.72], [-2.64, 2.58, 14.72], [-1.34, 6.52, 15.98], [-3.9, 8.98, 16.02], [-4.02, 3.81, 16.05], [-1.3, 1.36, 16.1], [-2.64, 5.17, 17.36], [-2.64, 0.0, 17.36], [0.0, 7.75, 17.36], [-3.98, 1.36, 18.61], [-1.26, 3.81, 18.66], [-1.38, 8.98, 18.69], [-3.94, 6.52, 18.73], [0.0, 0.0, 19.99], [0.0, 5.17, 19.99], [-2.64, 2.58, 19.99], [-1.33, 6.57, 21.2], [-3.92, 8.96, 21.28], [-4.01, 3.84, 21.33], [-1.32, 1.33, 21.38], [-2.63, 5.25, 22.58], [-2.68, 10.31, 22.64], [-0.0, 7.76, 22.61], [-3.94, 1.38, 23.9], [-1.35, 3.79, 23.83], [-1.39, 8.94, 23.96], [-3.95, 6.56, 24.02], [-5.56, 0.37, 25.13], [-4.96, 4.76, 24.94], [-2.55, 2.52, 25.44], [-3.8, 4.0, 26.59], [-1.4, 1.15, 26.67], [-9.18, 1.21, 7.92], [-6.63, 3.96, 8.03], [-4.97, 0.4, 9.64], [-5.61, 4.75, 9.76], [-7.95, 2.52, 9.16], [-6.61, 6.54, 10.67], [-9.17, 8.98, 10.72], [-9.19, 3.78, 10.77], [-6.66, 1.4, 10.78], [-7.94, 5.21, 12.1], [-7.89, 10.33, 12.06], [-5.26, 7.77, 12.07], [-9.25, 1.34, 13.34], [-6.55, 3.83, 13.38], [-6.65, 8.98, 13.41], [-9.23, 6.54, 13.47], [-5.28, 0.0, 14.72], [-5.28, 5.17, 14.72], [-7.92, 2.58, 14.72], [-6.62, 6.52, 15.98], [-9.18, 8.98, 16.02], [-9.3, 3.81, 16.05], [-6.58, 1.36, 16.1], [-7.92, 5.17, 17.36], [-7.92, 0.0, 17.36], [-5.28, 7.75, 17.36], [-9.26, 1.36, 18.61], [-6.54, 3.81, 18.66], [-6.66, 8.98, 18.69], [-9.22, 6.52, 18.73], [-5.28, 0.0, 19.99], [-5.28, 5.17, 19.99], [-7.92, 2.58, 19.99], [-6.62, 6.54, 21.25], [-9.17, 9.0, 21.31], [-9.29, 3.82, 21.33], [-6.58, 1.35, 21.37], [-7.9, 5.2, 22.62], [-7.92, 0.01, 22.66], [-5.3, 7.78, 22.64], [-9.12, 1.39, 23.98], [-6.68, 3.79, 24.0], [-6.66, 8.98, 24.02], [-9.24, 6.54, 24.04], [-0.27, 0.35, 24.99], [-10.26, 4.73, 24.93], [-7.89, 2.56, 25.65], [-9.29, 3.96, 26.7], [-6.63, 1.22, 26.87], [-4.07, 8.83, 52.41], [-9.79, 6.11, 52.58], [-8.91, 1.21, 52.58], [-1.44, 1.07, 51.03], [-1.44, 6.25, 51.29], [-6.72, 9.35, 49.76], [-1.43, 8.31, 49.76], [-4.08, 8.83, 49.48], [-9.36, 8.83, 48.64], [-9.87, 1.07, 48.46], [-8.84, 6.24, 48.46], [-1.44, 6.24, 47.04], [-1.44, 1.08, 47.05], [-1.38, 9.33, 45.6], [-6.77, 8.33, 45.59], [-9.35, 8.83, 45.55], [-4.08, 8.83, 44.4], [-9.88, 6.21, 44.35], [-8.83, 1.11, 44.35], [-1.44, 1.08, 42.91], [-1.44, 6.25, 42.92], [-6.66, 9.33, 41.47], [-1.49, 8.33, 41.46], [-4.08, 8.83, 41.42], [-9.36, 8.83, 40.27], [-9.88, 1.04, 40.22], [-8.83, 6.28, 40.22], [-1.44, 6.24, 38.78], [-1.44, 1.08, 38.79], [-1.38, 9.33, 37.34], [-6.77, 8.33, 37.33], [-9.35, 8.83, 37.29], [-4.08, 8.83, 36.14], [-9.88, 6.21, 36.09], [-8.83, 1.11, 36.09], [-1.44, 1.08, 34.65], [-1.44, 6.25, 34.66], [-6.7, 9.33, 33.22], [-1.45, 8.35, 33.26], [-9.35, 3.67, 33.06], [-9.35, 8.84, 32.26], [-9.86, 1.09, 31.92], [-8.82, 6.25, 31.92], [-1.45, 6.27, 30.72], [-1.42, 1.05, 30.47], [-1.23, 9.19, 29.18], [-6.88, 8.36, 28.97], [-9.32, 8.8, 29.32], [-9.35, 3.66, 52.41], [-4.51, 0.95, 52.58], [-3.63, 6.38, 52.58], [-6.72, 6.24, 51.03], [-6.72, 1.08, 51.29], [-1.45, 4.18, 49.76], [-6.7, 3.15, 49.76], [-9.36, 3.66, 49.48], [-4.08, 3.66, 48.64], [-4.59, 6.24, 48.46], [-3.56, 1.08, 48.46], [-6.72, 1.08, 47.04], [-6.72, 6.25, 47.05], [-6.66, 4.16, 45.6], [-1.49, 3.16, 45.59], [-4.08, 3.66, 45.55], [-9.36, 3.66, 44.4], [-4.6, 1.04, 44.35], [-3.55, 6.28, 44.35], [-6.72, 6.24, 42.91], [-6.72, 1.08, 42.92], [-1.38, 4.16, 41.47], [-6.77, 3.16, 41.46], [-9.35, 3.66, 41.42], [-4.08, 3.66, 40.27], [-4.6, 6.21, 40.22], [-3.55, 1.11, 40.22], [-6.72, 1.08, 38.78], [-6.72, 6.25, 38.79], [-6.66, 4.16, 37.34], [-1.49, 3.16, 37.33], [-4.08, 3.66, 37.29], [-9.36, 3.66, 36.14], [-4.6, 1.04, 36.09], [-3.55, 6.28, 36.09], [-6.72, 6.24, 34.65], [-6.72, 1.08, 34.66], [-1.43, 4.15, 33.25], [-6.73, 3.15, 33.2], [-4.08, 8.81, 33.06], [-4.07, 3.64, 32.28], [-4.63, 6.27, 31.91], [-3.55, 1.01, 31.91], [-6.71, 1.06, 30.52], [-6.73, 6.26, 30.41], [-6.58, 4.1, 29.11], [-1.6, 3.32, 29.33], [-4.11, 3.67, 29.41]], "largest_force_eV_per_A": 0.019}, "notes_on_the_results": {"warnings": ["In r²SCAN's narrower gaps the two crystals' bands overlap, so charge that passes between them may make the offsets too small."]}, "run_times": ["structure search with the learned potential PET-MAD and D3 (194 atoms): 283 s on 16 vCPUs (AMD EPYC).", "r²SCAN+rVV10 potentials and edges of a bulk crystal in our DFT code, 2 runs (7 to 8 atoms): 5 to 8 s each on 16 vCPUs (AMD EPYC).", "HSE06 band edges of a bulk crystal in our DFT code, 2 runs (7 to 8 atoms): 12 to 16 s each on 16 vCPUs (AMD EPYC).", "r²SCAN+rVV10 relaxation of a slab in our DFT code, 3 runs (96 to 194 atoms): 74 to 575 s each on 16 vCPUs (AMD EPYC).", "r²SCAN+rVV10 single point of a slab in our DFT code, 3 runs (96 to 194 atoms): 37 to 349 s each on 16 vCPUs (AMD EPYC)."]}